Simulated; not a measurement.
{"formula": "Ca2GaBr", "space_group": "P2_1/m", "property": "orbital make-up of the electronic states", "method": {"name": "r²SCAN+rVV10, with Löwdin's projections of the states", "program": "our DFT code", "known_error": "In our tests on 61 crystals, our DFT code and VASP agreed within 0.05 eV on a centre and 1 point on a share nine times in ten, but another choice of orbitals often changes a share by 10 to 60% of itself, and typically moves a centre by 0.1 eV, or by 0.3 for an early metal's d and 0.7 for a metal's p."}, "notes": ["Our DFT code projects the states on free atoms' orbitals, made orthogonal by Löwdin's method, and our own script averages over energy, so counts and shares are approximate.", "A shell's centre is the mean energy of the middle 80% of its filled states, over all its element's atoms, and its marks are the means around their 10% and 90% points. Its count includes its share of the bonds, so a formally empty shell has one too.", "Energies are from the Fermi level, and states are counted down to −17 eV. A shell may have gaps between its marks, so its centre is a mean and needn't be a level. Weight in a distant band can pull a mark far out, and the centre too.", "Densities of states are of both spins, and are converged to about 5%, except beside narrow peaks and in dips. Those at the Fermi level are averaged over about 0.1 eV, so beside a steep edge they take in its tail.", "The rest of the states lies in shells that aren't named, such as most elements' outer s, or in no orbital, as between the atoms. Most metals' empty p shells aren't projected on, so their neighbours' counts and shares take in part of that weight.", "The empty d shell of Ca is projected on for the shares, and not for the counts.", "The d shell of Ca is wide enough to take in part of the neighbours' states, so its weight at the Fermi level can be too high.", "These states are calculated without spin–orbit coupling, which would split Br 4p."], "caution": "The crystal's structure or ground state is in some doubt; see the notes after the results.", "structure": {"cell": {"a": 5.963, "b": 4.219, "c": 8.726, "beta": 101.65}, "sites": [["Ca", "2e", 0.17, 0.25, 0.1467], ["Ca", "2e", 0.3128, 0.25, 0.7032], ["Ga", "2e", 0.6332, 0.25, 0.0487], ["Br", "2e", 0.7766, 0.25, 0.5842]], "relaxed_in": "r²SCAN+rVV10", "starting_structure": "a guess, made by putting other elements into another crystal's structure, and relaxing or resizing it with learned potentials"}, "values": {"filled_shells": {"Ga 4s": {"electrons_per_atom": 1.4, "centre_eV": -6.14, "lower_mark_eV": -8.1, "upper_mark_eV": -3.5}, "Ga 4p": {"electrons_per_atom": 3.3, "centre_eV": -1.65, "lower_mark_eV": -4.9, "upper_mark_eV": -0.4}, "Br 4p": {"electrons_per_atom": 5.7, "centre_eV": -6.33, "lower_mark_eV": -7.1, "upper_mark_eV": -5.7}}, "states_at_the_fermi_level_per_eV_per_atom": 0.13, "mean_states_per_eV_per_atom_in_ranges_from_the_fermi_level": {"−1.5 to 0 eV": 0.39, "−0.3 to 0 eV": 0.23, "0 to 0.3 eV": 0.22, "0 to 1.5 eV": 0.58}, "shares_at_the_fermi_level_percent": {"Ca 3d": 61, "Ga 4p": 22, "Ga 4s": 2, "Br 4p": 2, "the rest": 13}, "states_at_the_fermi_level_per_eV_per_atom_of_its_element": {"Ca 3d": 0.16, "Ga 4s": 0.01, "Ga 4p": 0.11, "Br 4p": 0.009}}, "ground_state": {"method": "r²SCAN+rVV10", "program": "our DFT code", "energy_above_hull_meV_per_atom": 0, "magnetic_order": "none"}, "notes_on_the_results": {"notes": ["Within 1.5 eV of the Fermi level the density of states, per eV and atom and averaged over about 0.1 eV, is highest (0.92) at the upper end of that range. Within 1.5 eV of the Fermi level it is lowest (0.12) at +0.05 eV.", "The remaining notes are on the crystal's structure and ground state.", "The ground state's bands, in r²SCAN+rVV10, touch or overlap only slightly, and that functional can close a real gap."]}, "run_times": {"this_property": ["Our DFT code, r²SCAN+rVV10 single point with density of states, 2 runs (8 atoms, 216 k-points, 1,408-point k-mesh for the density of states): 39 to 71 s each on 16 vCPUs (Intel Xeon).", "Of these, the runs added for the analysis of the shells (methods run: r²SCAN+rVV10) used 10 vCPU-minutes.", "Of these, the runs added for the analysis of the Fermi level (methods run: r²SCAN+rVV10) used 19 vCPU-minutes.", "A calculation may also rest on runs that weren't added for it."]}}